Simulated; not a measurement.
{"solid": "CoF2", "about": "A crystal that was tested as a rival to conductors in their atomic layer deposition. It may be unstable, or no solid at these temperatures. It was relaxed from a database's structure, with no shaking. No other forms were searched, so this needn't be the lowest or the usual one.", "method": "Plane-wave PAW DFT, with no Hubbard U or spin–orbit coupling. rev-vdW-DF2 made the structures, and the other functionals are single points on those. Each energy had a search for lower electronic states, and is extrapolated to no smearing. optB88-vdW is close kin to rev-vdW-DF2, so their agreement shows little, and RPBE has no dispersion, which leaves layered and molecular crystals strained or unbound. Every functional's thermal terms come from rev-vdW-DF2's harmonic phonons (by phonopy), at a fixed volume, with no electronic, magnetic or configurational entropy. Melting, sublimation and other changes of phase are ignored.", "lab_check": "This sort of solid hasn't been checked against measurements here.", "formation_in_eV_an_atom": {"from": "solid Co and F₂ as an ideal gas at 1 bar", "static_energy": {"rev-vdW-DF2": -1.783, "r²SCAN+rVV10": -2.301, "optB88-vdW": -1.914, "RPBE": -1.683}, "agreement_on_that": "The methods agree on the sign, and range over 0.62 eV an atom, or 32% of their mean.", "enthalpy_at_298_K": {"rev-vdW-DF2": -1.773, "r²SCAN+rVV10": -2.292, "optB88-vdW": -1.904, "RPBE": -1.674}, "free_energy_at_200_°C": {"rev-vdW-DF2": -1.521, "r²SCAN+rVV10": -2.04, "optB88-vdW": -1.652, "RPBE": -1.422}, "free_energy_at_300_°C": {"rev-vdW-DF2": -1.47, "r²SCAN+rVV10": -1.989, "optB88-vdW": -1.601, "RPBE": -1.371}, "free_energy_at_400_°C": {"rev-vdW-DF2": -1.42, "r²SCAN+rVV10": -1.938, "optB88-vdW": -1.551, "RPBE": -1.321}}, "in_rev-vdW-DF2": {"space_group": "P4_2/mnm (136)", "volume_in_Å³_an_atom": 11.7, "shortest_distances_in_Å": {"Co–Co": 3.2, "Co–F": 2.005, "F–F": 2.614}, "structure": {"cell": {"a_Å": 4.683, "b_Å": 4.683, "c_Å": 3.2, "alpha": 90.0, "beta": 90.0, "gamma": 90.0}, "fractional_positions": "Co 0.0000 0.0000 0.0000; Co 0.5000 0.5000 0.5000; F 0.3027 0.3027 0.0000; F 0.6973 0.6973 0.0000; F 0.1973 0.8027 0.5000; F 0.8027 0.1973 0.5000"}, "phonons": {"atoms_in_the_supercell": 48, "highest_in_cm⁻¹_with_no_LO–TO_splitting": 481, "zero_point_energy_in_eV_an_atom": 0.047, "entropy_at_298_K_in_J/K_a_mole_of_formula_units": 74.3}}, "Kohn–Sham_gap_in_eV_on_the_k-mesh,_which_can_miss_the_band_edges_or_a_crossing": {"rev-vdW-DF2": 0.42, "r²SCAN+rVV10": 1.89, "optB88-vdW": 0.58, "RPBE": 0.76}, "moments_in_μB": {"rev-vdW-DF2": {"largest_on_an_atom": 2.61, "net_a_formula_unit": 0.0}, "r²SCAN+rVV10": {"largest_on_an_atom": 2.71, "net_a_formula_unit": 0.0}, "optB88-vdW": {"largest_on_an_atom": 2.62, "net_a_formula_unit": 0.0}, "RPBE": {"largest_on_an_atom": 2.64, "net_a_formula_unit": 0.0}}, "doubts": ["Only collinear magnetic orders that fit this cell were searched. Without a U these functionals describe such a salt's open d shells poorly."], "run_times": ["rev-vdW-DF2 relaxation of a crystal, 2 runs (6 atoms): 6 to 8 s each on 16 vCPUs (AMD EPYC).", "rev-vdW-DF2 single point, with a search for lower electronic states, 2 runs (6 atoms): 12 to 13 s each on 16 vCPUs (AMD EPYC).", "r²SCAN+rVV10 single point, with a search for lower electronic states (6 atoms): 13 s on 16 vCPUs (AMD EPYC).", "optB88-vdW single point, with a search for lower electronic states (6 atoms): 13 s on 16 vCPUs (AMD EPYC).", "RPBE single point, with a search for lower electronic states (6 atoms): 7 s on 16 vCPUs (AMD EPYC).", "rev-vdW-DF2 forces for phonopy's finite displacements, in the DFT code (48 atoms): 82 s on 16 vCPUs (AMD EPYC)."]}